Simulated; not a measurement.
{"material": "I4/mcm Ta₅Si₃(211) on R-3m MgB₉N(10-11)", "family": "metals on semiconductors and insulators", "design": {"substrate": "MgB9N", "film": "Ta5Si3", "fit": 1}, "method": "One abrupt interface between two stoichiometric slabs in vacuum, at 0 K, with the film strained to the substrate. Indices are on the axes of each space group's standard setting. Each crystal was relaxed beforehand in r²SCAN+rVV10 in VASP. The learned potential PET-MAD ranked its faces and endings, and with D3 chose the arrangement, and but for magnetic metals and some other magnets set the film's thinning and inner displacements and each slab's far face, which DFT holds as they are. r²SCAN+rVV10 in our DFT code (PAW, 480 eV, dipole correction) relaxed up to 6 Å on each side of the interface, and the same atoms of each slab alone, for up to three pairs of endings. The values are those of the pair with the highest work of separation less the cost of its two cuts, which is the potential's less what the bare slabs gain in DFT. Band edges are those of the unstrained bulk crystals in HSE06, plus any spin–orbit shift from r²SCAN in VASP, lined up by the atoms' potentials in each slab's middle, and followed to the interface along any field there.", "check_against_measurements": {"summary": "The barriers were compared with published measurements on 249 pairs, whatever face was measured and with a pair's two barriers related by its measured gap, and were 0.45 eV off for electrons and 0.53 for holes (root mean square), with the largest misses on wide gaps. Their differences between two substrates under one metal beat predicting none, though for electrons only narrowly without the gaps of over 5 eV, but those between two metals on one substrate didn't: they were 0.44 eV off against 0.38, though 70% of those measured at 0.2 eV or more had the right sign. The works were compared with those of 62 pairs, mostly from liquid drops on ceramics or glass and then raised by 28% (the median by which the solid metals' calculated surface energies exceed their liquids' measured surface tensions), and were 0.76 J/m² too high on average, most of all on nitrides, SiC and diamond, and their differences were worse than predicting none (1.04 against 0.54 J/m²). The dipole is unchecked. Where two metals' barriers were calculated to differ by 0.65 eV or more, the measured difference was typically a third of that, so a ranking of metals is the calculation's, and may not hold in real contacts. The 25 electron barriers that were calculated at 0.6 eV or less, with 1.5 eV or more for holes, were 0.5 eV too low on average. About a fifth of the library was added after this comparison: most of its magnets, ordered alloys and semimetals, every crystal of over 24 atoms, and those with Pr, Nd or a noble gas. Eleven electron barriers with those metals, seven of them Cr's, were then 0.77 eV off, or 0.43 without Cr on BN, which was 2.2 eV too low. Three more were stopped unfinished.", "properties": {"electron barrier": {"bar": "missed, with an error in a change of substrate of 0.63 eV, against a bar of 0.40 and 1.31 for predicting no change", "least_change_taken_as_resolved": "0.65 eV"}, "hole barrier": {"bar": "missed, with an error in a change of substrate of 0.80 eV, against a bar of 0.40 and 1.71 for predicting no change", "least_change_taken_as_resolved": "0.8 eV"}}, "failed": {"a barrier's change between two metals on one substrate": "an error of 0.44 eV, against a bar of 0.40 and 0.38 for predicting no change", "work of separation": "an error in a change of 1.04 J/m², against a bar of 0.45 and 0.54 for predicting no change"}}, "known_limit": "Against measurements of liquid metals on crystals with a gap, this method's works of separation did worse than predicting no change. They are those of ideal, clean faces, and can be many times the measured ones, above all on diamond, SiC and nitrides. Our DFT code often warns that a k-mesh, which is shifted off Γ, lacks the crystal's symmetry. For 107 bulk crystals with that warning, the HSE06 gaps were within 0.1 eV of VASP's. Its effect on the slabs is untested.", "warnings": ["Nothing tests how far the two crystals would react in time, or whether this interface could be grown. Other faces, endings or oxygen contents can give very different values."], "caution": "Some of these results are doubtful; see the notes after them.", "substrate": {"formula": "MgB9N", "space_group": "R-3m", "lattice_lengths_A": [5.476, 5.476, 19.963], "face": "(10-11)", "cells_in_the_ending": 1, "outer_planes_before_relaxing": "B₄, N at 0.3 Å, MgB₅ at 0.9 Å, MgB₅ at 2.5 Å", "on_the_relaxed_bare_face": "each element's outermost atom lies at a depth of 0.0 Å for B, 0.1 Å for N and 0.2 Å for Mg", "hse06_gap_eV": 2.35, "r2scan_rvv10_gap_without_spin_orbit_coupling_eV": 1.86, "spin_orbit_coupling_included": false, "bare_ionisation_energy_eV": 5.66, "bare_electron_affinity_eV": 3.3}, "film": {"formula": "Ta5Si3", "space_group": "I4/mcm", "lattice_lengths_A": [9.935, 9.935, 5.081], "face": "(211)", "cells_in_the_ending": 1, "outer_planes_before_relaxing": "TaSi₂, Ta₃ at 0.7 Å, Ta₃ at 1.5 Å, TaSi₂ at 2.0 Å", "on_the_relaxed_bare_face": "each element's outermost atom lies at a depth of 0.0 Å for Si and 0.2 Å for Ta", "note": "The lattice lengths are the unstrained crystal's, and the bare levels the strained film's.", "bare_work_function_eV": 4.41}, "fit": "1 cell of Ta₅Si₃(211) on 2 of MgB₉N(10-11), with [1-1-1] along [1-10-1], in 74.9 Å² and 240 atoms; the film is strained by +4.0% and −3.9% in the plane and −0.2% along its normal", "values": {"electron_barrier_eV": 0.91, "hole_barrier_eV": 1.44, "work_of_separation_J_per_m2": 3.93, "shortest_distance_across_A": 2.01, "interface_dipole_eV": 0.2}, "standard_errors": {"electron_barrier_eV": 0.05, "hole_barrier_eV": 0.05, "interface_dipole_eV": 0.05}, "definitions": {"electron_barrier_eV": "The substrate's conduction edge less the Fermi level.", "hole_barrier_eV": "The Fermi level less the substrate's valence edge.", "work_of_separation_J_per_m2": "The energy to part the interface into two relaxed slabs, with the film still strained.", "shortest_distance_across_A": "The shortest distance between an atom of the substrate and one of the film.", "interface_dipole_eV": "How far joining raises the film's levels against the substrate's, from where a common vacuum level puts them.", "standard_errors": "Rough allowances for tied endings, a field in a slab, charge in r²SCAN's bands or a semimetal's gap on the k-mesh. They aren't statistical, and leave out the method's own error."}, "search": ["the learned potential PET-MAD, with D3's dispersion, relaxed 96 placings of 6 pairs of endings, and has a work of separation of 4.37 J/m² for this one", "MgB₉N ends, before relaxing and in one cell of its face, in B₄, N at 0.3 Å, MgB₅ at 0.9 Å, MgB₅ at 2.5 Å", "Ta₅Si₃ ends, before relaxing and in one cell of its face, in TaSi₂, Ta₃ at 0.7 Å, Ta₃ at 1.5 Å, TaSi₂ at 2.0 Å"], "other_endings": ["in the same DFT with MgB₉N ending in MgB₅, B₃N at 0.9 Å, B at 1.0 Å, B₄ at 2.3 Å, which ranks 0.28 J/m² behind: electron barrier 1.18 eV, hole barrier 1.18 eV, dipole −0.18 eV and work of separation 3.87 J/m², with a bare ionisation energy of 5.77 eV for MgB₉N and Si–B nearest across (its joined cell's furthest atom, of Si, moved 0.59 Å; less sure, for states deep in a bare slab's gap)", "in the same DFT with Ta₅Si₃ ending in Ta₂Si₂, TaSi₂ at 0.8 Å, Ta₃ at 1.3 Å, Ta₃ at 2.1 Å, which ranks 0.50 J/m² behind: electron barrier 0.79 eV, hole barrier 1.56 eV, dipole +0.03 eV and work of separation 3.44 J/m², with a bare work function of 4.13 eV for Ta₅Si₃ and Si–N nearest across (its joined cell's furthest atom, of Si, moved 0.50 Å; less sure, for a field in a slab and states deep in a bare slab's gap)"], "bonding": "shortest distance across 2.01 Å (Si–B, the film's atom first); contacts within 1.17 times their covalent radii and 0.7 Å of both atoms' shortest: Si–B 5.3 per nm² at 2.01–2.17 Å, Ta–B 30.7 per nm² at 2.18–2.95 Å, Ta–N 4.0 per nm² at 2.29–2.39 Å, Ta–Mg 1.3 per nm² at 3.00 Å", "structure": {"cell_A": [[2.738, 6.84, 0.0], [-8.214, 6.84, 0.0], [0.0, 0.0, 44.8]], "symbols": "B B B B N Mg B B B B B B B B B B Mg N B B B B B B B B N Mg B B B B B B B B B B Mg N B B B B B B B B N Mg B B B B B B B B B B Mg N B B B B B B B B N Mg B B B B B B B B B B Mg N B B B B B B B B N Mg B B B B B B B B B B Mg N B B B B B B B B N Mg B B B B B B B B B B Mg N B B B B B B B B N Mg B B B B B B B B B B Mg N B B B B B B B B N Mg B B B B B B B B B B Mg N B B B B Ta Si Si Ta Si Ta Si Ta Ta Ta Ta Ta Ta Ta Si Si Ta Si Si Ta Si Ta Si Ta Ta Ta Ta Ta Ta Ta Si Si Ta Si Si Ta Si Ta Si Ta Ta Ta Ta Ta Ta Ta Si Si Ta Si Si Ta Si Ta Si Ta Ta Ta Ta Ta Ta Ta Si Si", "substrate_atoms": 176, "positions_from_the_learned_potential_A": [[0.0, 3.51, 7.17], [-1.94, 5.95, 7.27], [1.94, 5.95, 7.27], [-0.0, 0.47, 7.32], [-5.47, 9.34, 7.42], [-5.47, 7.34, 7.64], [-0.9, 4.78, 7.84], [0.9, 4.78, 7.84], [-4.24, 9.87, 7.9], [-6.71, 9.88, 7.9], [0.0, 2.02, 7.95], [0.0, 5.13, 9.36], [1.45, 4.06, 9.43], [-1.45, 4.06, 9.43], [0.88, 2.35, 9.49], [-0.88, 2.35, 9.49], [-5.48, 13.43, 9.67], [-5.48, 11.36, 10.06], [-0.0, 6.61, 10.16], [-6.35, 8.1, 10.32], [-4.61, 8.11, 10.33], [0.0, 3.64, 10.36], [-5.48, 11.41, 11.56], [-4.6, 6.93, 11.62], [-6.35, 6.93, 11.62], [-5.48, 8.45, 11.78], [0.0, 3.64, 11.89], [0.0, 1.61, 12.37], [1.85, 5.84, 12.46], [-1.85, 5.84, 12.46], [1.28, 4.14, 12.53], [-1.28, 4.14, 12.53], [-5.48, 9.94, 12.59], [-5.48, 13.04, 13.96], [-1.28, 5.15, 14.02], [1.28, 5.15, 14.02], [-4.59, 10.29, 14.08], [-6.36, 10.29, 14.08], [-5.48, 7.69, 14.18], [-0.0, 5.66, 14.66], [0.0, 0.84, 14.77], [-0.87, 2.36, 14.92], [0.87, 2.36, 14.92], [-5.48, 11.56, 14.98], [-0.0, 5.67, 16.18], [-7.34, 8.03, 16.24], [-3.61, 8.03, 16.24], [0.0, 2.71, 16.39], [-5.48, 11.57, 16.5], [-5.48, 9.55, 16.98], [-6.36, 6.94, 17.08], [-4.59, 6.94, 17.08], [-1.45, 5.24, 17.14], [1.45, 5.24, 17.14], [0.0, 4.19, 17.2], [-5.48, 7.29, 18.57], [1.45, 6.25, 18.63], [-1.45, 6.25, 18.63], [0.89, 4.55, 18.7], [-0.89, 4.55, 18.7], [-0.0, 1.94, 18.79], [-5.48, 13.59, 19.27], [-5.48, 8.78, 19.38], [-6.35, 10.3, 19.54], [-4.6, 10.3, 19.54], [0.0, 5.82, 19.6], [-5.48, 13.58, 20.78], [-4.6, 9.14, 20.84], [-6.36, 9.14, 20.82], [-5.47, 10.63, 20.99], [-0.01, 5.82, 21.11], [-0.11, 3.8, 21.59], [-3.62, 8.06, 21.68], [-7.34, 8.05, 21.63], [1.27, 6.32, 21.72], [-1.28, 6.33, 21.79], [-5.46, 12.09, 21.81], [-0.03, 1.61, 23.09], [-6.74, 7.36, 23.16], [-4.22, 7.34, 23.19], [-1.83, 5.63, 23.38], [1.84, 5.61, 23.25], [-5.57, 9.85, 23.29], [-5.48, 7.81, 23.85], [0.01, 3.06, 24.05], [-0.74, 4.64, 24.34], [1.0, 4.37, 24.22], [0.01, 0.12, 24.02], [-2.74, 10.35, 7.17], [-4.67, 12.79, 7.27], [-3.54, 5.95, 7.27], [-2.74, 7.31, 7.32], [-2.74, 2.5, 7.42], [0.0, 7.34, 7.64], [-3.64, 11.62, 7.84], [-4.57, 4.78, 7.84], [-1.5, 3.03, 7.9], [-1.23, 9.88, 7.9], [-2.74, 8.86, 7.95], [-5.47, 5.13, 9.36], [-4.02, 4.06, 9.43], [-4.19, 10.9, 9.43], [-1.86, 9.19, 9.49], [-3.62, 9.19, 9.49], [-2.74, 6.59, 9.67], [-2.74, 4.52, 10.06], [-5.48, 6.61, 10.16], [-0.87, 8.1, 10.32], [0.87, 8.11, 10.33], [-2.74, 10.48, 10.36], [-2.74, 4.57, 11.56], [0.87, 6.93, 11.62], [-0.87, 6.93, 11.62], [0.0, 8.45, 11.78], [-2.74, 10.48, 11.89], [-2.74, 8.45, 12.37], [-3.62, 5.84, 12.46], [-4.59, 12.68, 12.46], [-4.19, 4.14, 12.53], [-4.02, 10.98, 12.53], [-2.74, 3.1, 12.59], [-2.74, 6.2, 13.96], [-4.02, 11.99, 14.02], [-4.19, 5.15, 14.02], [-1.85, 3.45, 14.08], [-3.62, 3.45, 14.08], [-0.0, 7.69, 14.18], [-5.48, 5.66, 14.66], [-2.74, 7.68, 14.77], [-3.61, 9.2, 14.92], [-1.87, 9.2, 14.92], [-2.74, 4.72, 14.98], [-5.48, 5.67, 16.18], [-1.87, 8.03, 16.24], [-0.87, 1.19, 16.24], [-2.74, 9.55, 16.39], [-2.74, 4.73, 16.5], [-2.74, 2.71, 16.98], [-0.89, 6.94, 17.08], [0.89, 6.94, 17.08], [-4.19, 12.08, 17.14], [-4.02, 5.24, 17.14], [-2.74, 11.03, 17.2], [0.0, 7.29, 18.57], [-4.02, 6.25, 18.63], [-6.93, 6.25, 18.63], [-4.59, 4.55, 18.7], [-3.62, 11.39, 18.7], [-2.74, 8.78, 18.79], [-2.74, 6.75, 19.27], [0.0, 8.78, 19.38], [-3.61, 3.46, 19.54], [-1.87, 3.46, 19.54], [-5.48, 5.82, 19.6], [-2.72, 6.75, 20.8], [-1.87, 2.29, 20.81], [-0.86, 9.13, 20.85], [-2.72, 3.77, 21.03], [-5.46, 5.82, 21.1], [-2.64, 10.62, 21.62], [-0.91, 1.2, 21.63], [-1.84, 8.06, 21.7], [-4.18, 6.32, 21.71], [-6.74, 6.3, 21.74], [-2.71, 5.24, 21.83], [-2.77, 8.43, 23.21], [-1.29, 7.38, 23.28], [1.24, 7.37, 23.18], [-4.57, 12.44, 23.33], [-3.69, 5.6, 23.25], [-2.71, 3.11, 24.05], [0.0, 7.79, 23.97], [-2.81, 9.89, 24.08], [-3.87, 11.22, 24.41], [-4.77, 4.53, 24.14], [-2.8, 6.9, 24.16], [-2.29, 10.98, 37.49], [-3.06, 5.82, 37.47], [-0.17, 3.42, 37.63], [1.82, 5.01, 37.41], [-6.95, 6.36, 37.2], [-6.03, 8.76, 36.97], [-0.76, 8.73, 37.07], [-0.62, 6.06, 36.52], [-1.0, 1.16, 36.51], [-3.18, 8.26, 36.23], [-2.26, 3.86, 35.83], [-4.48, 10.94, 35.67], [-4.86, 6.09, 35.56], [0.84, 3.35, 35.23], [-1.96, 10.24, 35.14], [1.38, 5.94, 34.91], [-7.36, 7.11, 34.47], [-5.33, 8.72, 34.45], [-2.55, 6.38, 34.43], [-0.64, 8.06, 34.38], [-1.17, 2.39, 33.9], [-0.52, 4.91, 33.57], [-3.26, 11.79, 33.54], [-3.13, 9.15, 33.14], [-3.47, 4.3, 33.09], [-5.71, 11.32, 32.94], [-4.75, 6.97, 32.51], [1.23, 7.17, 32.33], [0.9, 2.3, 32.31], [-1.72, 6.49, 31.9], [-7.21, 6.5, 31.9], [-1.01, 8.99, 31.64], [-1.58, 3.36, 31.12], [0.36, 5.03, 31.08], [-5.07, 9.52, 31.06], [-3.13, 11.19, 31.02], [-3.69, 5.55, 30.5], [-3.0, 8.07, 30.21], [-0.24, 1.2, 30.28], [-5.6, 12.21, 29.86], [-5.94, 7.37, 29.81], [0.04, 7.57, 29.64], [1.02, 3.21, 29.17], [-3.94, 3.38, 29.06], [-1.58, 5.37, 29.0], [-4.25, 9.65, 28.51], [-1.42, 2.75, 28.61], [-6.35, 5.33, 28.18], [-4.06, 6.45, 27.9], [-2.19, 8.22, 27.68], [0.72, 5.7, 27.89], [-0.07, 0.52, 27.82], [-6.17, 8.63, 27.11], [-5.51, 11.17, 26.67], [-2.7, 4.2, 26.92], [0.17, 8.48, 26.64], [-0.19, 3.73, 26.4], [-2.48, 10.61, 26.34], [-1.57, 6.32, 26.01], [-6.43, 6.46, 25.52], [-4.09, 8.41, 25.56], [1.1, 6.22, 25.36], [-3.93, 5.76, 25.51], [-0.11, 1.45, 25.52]], "relaxed_positions_A": [[0.0, 3.51, 7.17], [-1.94, 5.95, 7.27], [1.94, 5.95, 7.27], [-0.0, 0.47, 7.32], [-5.47, 9.34, 7.42], [-5.47, 7.34, 7.64], [-0.9, 4.78, 7.84], [0.9, 4.78, 7.84], [-4.24, 9.87, 7.9], [-6.71, 9.88, 7.9], [0.0, 2.02, 7.95], [0.0, 5.13, 9.36], [1.45, 4.06, 9.43], [-1.45, 4.06, 9.43], [0.88, 2.35, 9.49], [-0.88, 2.35, 9.49], [-5.48, 13.43, 9.67], [-5.48, 11.36, 10.06], [-0.0, 6.61, 10.16], [-6.35, 8.1, 10.32], [-4.61, 8.11, 10.33], [0.0, 3.64, 10.36], [-5.48, 11.41, 11.56], [-4.6, 6.93, 11.62], [-6.35, 6.93, 11.62], [-5.48, 8.45, 11.78], [0.0, 3.64, 11.89], [0.0, 1.61, 12.37], [1.85, 5.84, 12.46], [-1.85, 5.84, 12.46], [1.28, 4.14, 12.53], [-1.28, 4.14, 12.53], [-5.48, 9.94, 12.59], [-5.48, 13.04, 13.96], [-1.28, 5.15, 14.02], [1.28, 5.15, 14.02], [-4.59, 10.29, 14.08], [-6.36, 10.29, 14.08], [-5.48, 7.69, 14.18], [0.0, 5.66, 14.66], [0.0, 0.84, 14.77], [-0.87, 2.36, 14.92], [0.87, 2.36, 14.92], [-5.48, 11.56, 14.98], [0.0, 5.67, 16.18], [-7.34, 8.03, 16.24], [-3.61, 8.03, 16.24], [0.0, 2.71, 16.39], [-5.48, 11.57, 16.5], [-5.48, 9.55, 16.98], [-6.36, 6.94, 17.08], [-4.59, 6.94, 17.08], [-1.45, 5.24, 17.14], [1.45, 5.24, 17.14], [0.0, 4.19, 17.2], [-5.48, 7.29, 18.57], [1.45, 6.25, 18.63], [-1.45, 6.25, 18.63], [0.89, 4.55, 18.7], [-0.89, 4.55, 18.7], [0.0, 1.94, 18.79], [-5.48, 13.59, 19.27], [-5.48, 8.78, 19.38], [-6.35, 10.3, 19.54], [-4.6, 10.3, 19.54], [0.0, 5.82, 19.6], [-5.47, 13.6, 20.79], [-4.6, 9.13, 20.85], [-6.35, 9.14, 20.84], [-5.47, 10.64, 21.0], [-0.01, 5.83, 21.12], [-0.14, 3.81, 21.71], [-3.62, 8.05, 21.71], [-7.33, 8.05, 21.65], [1.27, 6.33, 21.73], [-1.28, 6.33, 21.78], [-5.47, 12.11, 21.83], [-0.03, 1.6, 23.12], [-6.73, 7.39, 23.19], [-4.22, 7.33, 23.2], [-1.82, 5.63, 23.36], [1.83, 5.6, 23.27], [-5.56, 9.89, 23.35], [-5.47, 7.82, 23.9], [-0.03, 3.05, 24.09], [-0.75, 4.67, 24.36], [0.98, 4.38, 24.23], [-0.0, 0.12, 24.05], [-2.74, 10.35, 7.17], [-4.67, 12.79, 7.27], [-3.54, 5.95, 7.27], [-2.74, 7.31, 7.32], [-2.74, 2.5, 7.42], [0.0, 7.34, 7.64], [-3.64, 11.62, 7.84], [-4.57, 4.78, 7.84], [-1.5, 3.03, 7.9], [-1.23, 9.88, 7.9], [-2.74, 8.86, 7.95], [-5.47, 5.13, 9.36], [-4.02, 4.06, 9.43], [-4.19, 10.9, 9.43], [-1.86, 9.19, 9.49], [-3.62, 9.19, 9.49], [-2.74, 6.59, 9.67], [-2.74, 4.52, 10.06], [-5.48, 6.61, 10.16], [-0.87, 8.1, 10.32], [0.87, 8.11, 10.33], [-2.74, 10.48, 10.36], [-2.74, 4.57, 11.56], [0.87, 6.93, 11.62], [-0.87, 6.93, 11.62], [0.0, 8.45, 11.78], [-2.74, 10.48, 11.89], [-2.74, 8.45, 12.37], [-3.62, 5.84, 12.46], [-4.59, 12.68, 12.46], [-4.19, 4.14, 12.53], [-4.02, 10.98, 12.53], [-2.74, 3.1, 12.59], [-2.74, 6.2, 13.96], [-4.02, 11.99, 14.02], [-4.19, 5.15, 14.02], [-1.85, 3.45, 14.08], [-3.62, 3.45, 14.08], [0.0, 7.69, 14.18], [-5.48, 5.66, 14.66], [-2.74, 7.68, 14.77], [-3.61, 9.2, 14.92], [-1.87, 9.2, 14.92], [-2.74, 4.72, 14.98], [-5.48, 5.67, 16.18], [-1.87, 8.03, 16.24], [-0.87, 1.19, 16.24], [-2.74, 9.55, 16.39], [-2.74, 4.73, 16.5], [-2.74, 2.71, 16.98], [-0.89, 6.94, 17.08], [0.89, 6.94, 17.08], [-4.19, 12.08, 17.14], [-4.02, 5.24, 17.14], [-2.74, 11.03, 17.2], [0.0, 7.29, 18.57], [-4.02, 6.25, 18.63], [-6.93, 6.25, 18.63], [-4.59, 4.55, 18.7], [-3.62, 11.39, 18.7], [-2.74, 8.78, 18.79], [-2.74, 6.75, 19.27], [0.0, 8.78, 19.38], [-3.61, 3.46, 19.54], [-1.87, 3.46, 19.54], [-5.48, 5.82, 19.6], [-2.73, 6.76, 20.8], [-1.87, 2.28, 20.83], [-0.86, 9.12, 20.87], [-2.73, 3.79, 21.02], [-5.47, 5.82, 21.11], [-2.61, 10.63, 21.73], [-0.89, 1.21, 21.64], [-1.85, 8.05, 21.72], [-4.19, 6.32, 21.73], [-6.74, 6.32, 21.76], [-2.72, 5.26, 21.83], [-2.76, 8.41, 23.25], [-1.29, 7.36, 23.29], [1.22, 7.38, 23.16], [-4.57, 12.46, 23.37], [-3.69, 5.61, 23.27], [-2.72, 3.11, 24.14], [0.01, 7.8, 23.95], [-2.8, 9.88, 24.14], [-3.86, 11.25, 24.45], [-4.77, 4.52, 24.17], [-2.78, 6.87, 24.19], [-2.35, 11.0, 37.6], [-3.11, 5.84, 37.58], [-0.23, 3.44, 37.74], [1.76, 5.03, 37.52], [-7.01, 6.37, 37.31], [-6.09, 8.78, 37.08], [-0.82, 8.75, 37.18], [-0.67, 6.08, 36.63], [-1.05, 1.18, 36.62], [-3.24, 8.28, 36.34], [-2.31, 3.88, 35.95], [-4.54, 10.96, 35.78], [-4.92, 6.11, 35.67], [0.79, 3.37, 35.34], [-2.01, 10.26, 35.25], [1.33, 5.96, 35.02], [-7.41, 7.13, 34.58], [-5.38, 8.74, 34.56], [-2.61, 6.4, 34.54], [-0.69, 8.08, 34.49], [-1.22, 2.41, 34.01], [-0.58, 4.93, 33.68], [-3.31, 11.81, 33.65], [-3.19, 9.17, 33.25], [-3.53, 4.32, 33.2], [-5.77, 11.34, 33.05], [-4.8, 6.99, 32.62], [1.18, 7.18, 32.44], [0.84, 2.32, 32.42], [-1.77, 6.51, 32.01], [-7.26, 6.52, 32.01], [-1.07, 9.01, 31.75], [-1.63, 3.38, 31.23], [0.31, 5.05, 31.19], [-5.13, 9.54, 31.17], [-3.19, 11.21, 31.13], [-3.74, 5.57, 30.61], [-3.05, 8.09, 30.33], [-0.29, 1.23, 30.38], [-5.65, 12.23, 29.94], [-6.0, 7.4, 29.92], [-0.0, 7.59, 29.74], [0.97, 3.22, 29.24], [-3.99, 3.41, 29.16], [-1.65, 5.39, 29.07], [-4.29, 9.66, 28.61], [-1.47, 2.78, 28.7], [-6.37, 5.31, 28.32], [-4.11, 6.5, 27.96], [-2.2, 8.25, 27.82], [0.69, 5.7, 27.95], [-0.11, 0.55, 27.9], [-6.16, 8.6, 27.22], [-5.55, 11.2, 26.75], [-2.77, 4.2, 26.98], [0.17, 8.46, 26.74], [-0.25, 3.73, 26.45], [-2.5, 10.61, 26.41], [-1.59, 6.31, 26.22], [-6.46, 6.48, 25.62], [-4.13, 8.39, 25.66], [1.03, 6.24, 25.37], [-3.93, 5.76, 25.54], [-0.14, 1.45, 25.56]], "largest_force_eV_per_A": 0.049}, "notes_on_the_results": {"warnings": ["The slab of MgB₉N carries a field, by which its levels are put 0.34 eV lower at the interface than in its middle. The values are less sure for that.", "Alone, the slab of MgB₉N has states deep in its gap, as a face that isn't fully reconstructed does. Its bare levels, the dipole and the work may therefore be far from a real surface's, and so may the line-up where the crystals hardly bond."]}, "run_times": ["structure search with the learned potential PET-MAD and D3 (240 atoms): 1,399 s on 16 vCPUs (Intel Xeon).", "r²SCAN+rVV10 potentials and edges of a bulk crystal in our DFT code (22 atoms): 4 s on 16 vCPUs (AMD EPYC).", "HSE06 band edges of a bulk crystal in our DFT code (22 atoms): 10 s on 16 vCPUs (Intel Xeon).", "r²SCAN+rVV10 relaxation of a slab in our DFT code, 7 runs (64 to 240 atoms): 71 to 524 s each on 16 vCPUs (AMD EPYC).", "r²SCAN+rVV10 single point of a slab in our DFT code, 3 runs (240 atoms): 263 to 373 s each on 60 vCPUs (AMD EPYC, Intel Xeon).", "r²SCAN+rVV10 single point of a slab in our DFT code, 4 runs (64 to 176 atoms): 68 to 160 s each on 16 vCPUs (AMD EPYC, Intel Xeon)."]}